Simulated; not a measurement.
{"formula": "Sc12Co5Te", "space_group": "Immm", "property": "orbital make-up of the electronic states", "method": {"name": "r²SCAN, with Löwdin's projections of the states", "program": "our DFT code", "known_error": "In our tests on 61 crystals, our DFT code and VASP agreed within 0.05 eV on a centre and 1 point on a share nine times in ten, but another choice of orbitals often changes a share by 10 to 60% of itself, and typically moves a centre by 0.1 eV, or by 0.3 for an early metal's d and 0.7 for a metal's p."}, "notes": ["Our DFT code projects the states on free atoms' orbitals, made orthogonal by Löwdin's method, and our own script averages over energy, so counts and shares are approximate.", "A shell's centre is the mean energy of the middle 80% of its filled states, over all its element's atoms, and its marks are the means around their 10% and 90% points. Its count includes its share of the bonds, so a formally empty shell has one too.", "Energies are from the Fermi level, and states are counted down to −12 eV, or −17 for Sc 3d, Te 5s and Te 5p. A shell may have gaps between its marks, so its centre is a mean and needn't be a level. Weight in a distant band can pull a mark far out, and the centre too.", "Densities of states are of both spins, and are converged to about 5%, except beside narrow peaks and in dips. Those at the Fermi level are averaged over about 0.1 eV, so beside a steep edge they take in its tail.", "The rest of the states lies in shells that aren't named, such as most elements' outer s, or in no orbital, as between the atoms. Most metals' empty p shells aren't projected on, so their neighbours' counts and shares take in part of that weight.", "The d shell of Sc is wide enough to take in part of the neighbours' states, so its weight in the filled states and at the Fermi level can be too high.", "These states are calculated without spin–orbit coupling, which would split Te 5p.", "The remaining notes are on the crystal's structure and ground state.", "r²SCAN can give a metal moments that are too large, or that the real one lacks, and can choose the wrong order."], "values": {"filled_shells": {"Sc 3d": {"electrons_per_atom": 1.9, "centre_eV": -1.52, "lower_mark_eV": -3.3, "upper_mark_eV": -0.3}, "Co 3d": {"electrons_per_atom": 8.0, "centre_eV": -1.88, "lower_mark_eV": -2.9, "upper_mark_eV": -0.9}, "Te 5s": {"electrons_per_atom": 1.7, "centre_eV": -12.95, "lower_mark_eV": -13.0, "upper_mark_eV": -11.2}, "Te 5p": {"electrons_per_atom": 4.6, "centre_eV": -4.78, "lower_mark_eV": -5.6, "upper_mark_eV": -2.5}}, "states_at_the_fermi_level_per_eV_per_atom": 0.43, "mean_states_per_eV_per_atom_in_ranges_from_the_fermi_level": {"−1.5 to 0 eV": 1.03, "−0.3 to 0 eV": 0.61, "0 to 0.3 eV": 0.73, "0 to 1.5 eV": 1.16}, "shares_at_the_fermi_level_percent": {"Sc 3d": 63, "Co 3d": 17, "the rest": 20}, "states_at_the_fermi_level_per_eV_per_atom_of_its_element": {"Sc 3d": 0.41, "Co 3d": 0.26, "Te 5s": 0.008, "Te 5p": 0.037}}, "structure": {"cell": {"a": 8.864, "b": 8.704, "c": 9.119}, "sites": [["Sc", "8l", 0, 0.3114, 0.3198], ["Sc", "8m", 0.1999, 0, 0.2217], ["Sc", "8n", 0.1782, 0.2735, 0], ["Co", "2a", 0, 0, 0], ["Co", "4e", 0.3471, 0, 0], ["Co", "4j", 0.5, 0, 0.3818], ["Te", "2c", 0.5, 0.5, 0]], "relaxed_in": "r²SCAN", "starting_structure": "a guess, made by putting other elements into another crystal's structure, and relaxing or resizing it with learned potentials"}, "ground_state": {"method": "r²SCAN", "program": "our DFT code", "energy_above_hull_meV_per_atom": 4, "magnetic_order": "ferrimagnetic"}, "notes_on_the_results": {"notes": ["Within 1.5 eV of the Fermi level the density of states, per eV and atom and averaged over about 0.1 eV, is highest (1.73) at +1.15 eV. Within 1.5 eV of the Fermi level it is lowest (0.41) at −0.05 eV."]}, "run_times": {"this_property": ["Our DFT code, r²SCAN single point with density of states (18 atoms, 6×6×6 k-mesh, 11×11×11 k-mesh for the density of states, spin-polarised): 6.6 min on 16 vCPUs (Intel Xeon)."]}}